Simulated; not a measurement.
{"title": "He dissolved in CsCl-type RuSi, between its sites and at its vacancies", "series": ["He in silicides, at vacancies", "He in silicides, between the sites", "Light impurities in CsCl-type RuSi, at Ru vacancies", "Light impurities in CsCl-type RuSi, at Si vacancies", "Light impurities in CsCl-type RuSi, between the sites"], "method": "Plane-wave PAW DFT in VASP 6.6.1, in a neutral periodic cell of the ideal crystal, of fixed size, with no spin–orbit coupling. The supercells have no spin, though PBEsol tested the guest's main structures for a moment. The learned potentials PET-MAD-S 1.6 and PET-OMAD-S 1.0 proposed structures and shaped the optimiser's steps, and give none of the values. r²SCAN relaxed them with quicker settings: a coarse 2×2×2 k-mesh, a smearing of 0.2 eV, a cutoff of 400 eV, and softer PAW datasets, some with fewer semicore shells. Those also gave the guest's force constants, by central differences with the host held still. Its final energies are single points at 500 eV, with the recommended or harder datasets, on a 5×5×5 mesh in the coarse mesh's density (Harris's energy), extrapolated from a smearing of 0.1 eV to none. For those each structure was given any symmetry that it had within 0.1 Å, and stretched to those datasets' lattice, which was relaxed at 800 eV. r²SCAN+rVV10, PBEsol and RPBE gave single points at those structures on the coarse mesh, stretched to each one's own lattice (for r²SCAN+rVV10 only to first order, by the pressure), and take r²SCAN's correction for the mesh and its force constants. Each relaxed its own gases and elements.", "search": "Each potential relaxed the guest from starts all over the crystal and within 2.8 Å of each vacancy, and shook the lowest forms. Forms with a neighbour of another element in the vacancy, and the guest at that neighbour's site, were also sought. r²SCAN screened the unlike low ones by single points, and relaxed the likeliest. A lower form can be missed, and the guest meets no other defect or guest. Twenty random cases were searched again, harder and from another seed but with the same potentials. They gave no lower interstitial, and one trap that was 0.04 eV lower. ", "definitions": "A solution energy is that of putting one guest atom in the crystal, in the lowest form found, and is positive where that costs energy. It's static unless it has the zero-point energies, of the guest and the gas alone. At a vacancy the guest may take the empty site or lie beside it, and the removed atom joins its own pure element (hexagonal close-packed Ru; diamond-cubic Si), so those energies are lower in a crystal that is poor in that element, and the sites are not for one equilibrium. A binding energy is that gained when an interstitial guest meets a vacancy that is already there. A solubility is the guests per host atom in equilibrium with 1 bar of each named gas, for an ideal gas and guests that don't meet. Above about −2 it only says how far the guest's activity must fall for the solution to be dilute, and any compound that the guest forms with the host would cap it. Values at a temperature count the guest's own harmonic vibrations and its equivalent places, but not the host's vibrations, expansion, melting or changes of phase, which can be worth a decade or two. A relaxation volume is the defect's swelling of the crystal at a fixed shape: the rise in the cell's pressure times its volume, over the bulk modulus for an even scaling of the perfect crystal. A free crystal's can differ much where the crystal is anisotropic or its atoms shift under pressure, and a small one even in sign. The strain energy is roughly what the even swelling would release, and hasn't been taken off.", "known_errors": "We found no sound measurement for this sort of guest and host, so these values are unchecked. In tests, a still finer mesh moved solution and binding energies by up to 0.07 eV (6%) in eight cases, harder datasets at 600 eV by up to 0.04 eV (1%) in six, and a self-consistent density moved five solution energies by up to 0.03 eV (1%). Seventeen metals' vacancies were within 3% of a second program's. The fine mesh's own correction can be 0.6 eV (20 to 60%), so the other methods, which borrow it, aren't wholly independent. The cell's size wasn't tested. Relaxation volumes come from the coarse mesh, and were up to 12% off for five interstitials, and probably about 20% for copper's vacancy, though one doubtful test gave 50%.", "host": {"name": "CsCl-type RuSi", "structure": "CsCl type", "space_group": "Pm-3m (221)", "r²SCAN lattice constants, Å": [2.916, 2.916, 2.916], "r²SCAN bulk modulus, under a uniform stretch with no relaxation, GPa": 280, "supercell": "108 sites, about 12 Å or more from their images", "formation energy, eV per atom": {"r²SCAN": -0.64, "r²SCAN+rVV10": -0.66, "PBEsol": -0.72, "RPBE": -0.61}, "r²SCAN mean Bader charges, e": {"Ru": -0.78, "Si": 0.78}}, "forms": {"as an interstitial": {"solution energy, eV": {"from He gas": {"static": {"r²SCAN": 6.1, "r²SCAN+rVV10": 6.13, "PBEsol": 5.92, "RPBE": 6.06}, "with zero-point energies": {"r²SCAN": 6.23, "r²SCAN+rVV10": 6.26, "PBEsol": 6.05, "RPBE": 6.19}}}, "agreement": "r²SCAN, r²SCAN+rVV10, PBEsol and RPBE put the static solution energy from He gas from 5.92 to 6.13 eV, a spread of 3% of r²SCAN's value.", "log₁₀ of the solubility in this form": {"under He": {"100 °C": {"r²SCAN": -89.2, "r²SCAN+rVV10": -89.6, "PBEsol": -86.7, "RPBE": -88.6}, "400 °C": {"r²SCAN": -52.1, "r²SCAN+rVV10": -52.3, "PBEsol": -50.7, "RPBE": -51.7}, "800 °C": {"r²SCAN": -34.9, "r²SCAN+rVV10": -35.0, "PBEsol": -34.0, "RPBE": -34.6}}}, "r²SCAN's lowest form": {"form": "The guest lies 0.98 Å from the nearest site, which is one of Si.", "guest's nearest atoms' distances, Å": {"Si": [1.53], "Ru": [1.84]}, "guest's Bader charge, e": -0.2, "guest's Bader volume, Å³": 3.4, "quanta of the guest's vibrations, meV": [65, 65, 129], "relaxation volume, Å³": 9.7, "strain energy of the fixed cell, eV": 0.06, "atoms around the guest (x y z from it, Å)": "Si -0.89 -0.89 -0.89; Ru 1.06 1.06 1.06; Ru 0.94 -2.04 0.94; Ru -2.04 0.94 0.94; Ru 0.94 0.94 -2.04; Si -0.55 -0.55 2.37; Si -0.55 2.37 -0.55; Si 2.37 -0.55 -0.55; Ru -2.01 -2.01 0.84; Ru -2.01 0.84 -2.01; Ru 0.84 -2.01 -2.01; Si 2.37 2.37 -0.56; Si 2.37 -0.56 2.37; Si -0.56 2.37 2.37"}}, "at the Ru vacancy": {"lone vacancy's formation energy, eV": {"r²SCAN": 1.98, "r²SCAN+rVV10": 2.07, "PBEsol": 2.04, "RPBE": 1.89}, "solution energy, with the making of the vacancy, eV": {"from He gas": {"static": {"r²SCAN": 3.76, "r²SCAN+rVV10": 3.8, "PBEsol": 3.6, "RPBE": 3.71}, "with zero-point energies": {"r²SCAN": 3.88, "r²SCAN+rVV10": 3.92, "PBEsol": 3.72, "RPBE": 3.83}}}, "binding energy, eV": {"static": {"r²SCAN": 4.33, "r²SCAN+rVV10": 4.4, "PBEsol": 4.35, "RPBE": 4.24}, "with zero-point energies": {"r²SCAN": 4.34, "r²SCAN+rVV10": 4.41, "PBEsol": 4.37, "RPBE": 4.25}}, "agreement": "r²SCAN, r²SCAN+rVV10, PBEsol and RPBE put the static binding energy from 4.24 to 4.40 eV, a spread of 4% of r²SCAN's value.", "log₁₀ of the vacancies per host atom that would trap half of the guests": {"100 °C": {"r²SCAN": -58.0, "r²SCAN+rVV10": -59.0, "PBEsol": -58.4, "RPBE": -56.8}, "400 °C": {"r²SCAN": -31.9, "r²SCAN+rVV10": -32.4, "PBEsol": -32.1, "RPBE": -31.2}, "800 °C": {"r²SCAN": -19.8, "r²SCAN+rVV10": -20.1, "PBEsol": -19.9, "RPBE": -19.4}}, "in r²SCAN": {"form": "The guest is on a site of Ru, 0.0 Å from its centre.", "guest's nearest atoms' distances, Å": {"Si": [2.45, 2.45, 2.45, 2.45, 2.45, 2.45, 2.45, 2.45], "Ru": [2.93, 2.93, 2.93, 2.93, 2.93, 2.93]}, "guest's Bader charge, e": -0.12, "guest's Bader volume, Å³": 4.5, "quanta of the guest's vibrations, meV": [78, 78, 78], "relaxation volume, Å³": -1.9, "strain energy of the fixed cell, eV": 0.0, "atoms around the guest (x y z from it, Å)": "Si -1.42 1.42 1.42; Si 1.42 -1.42 1.42; Si -1.42 -1.42 -1.42; Si -1.42 -1.42 1.42; Si 1.42 1.42 -1.42; Si 1.42 1.42 1.42; Si -1.42 1.42 -1.42; Si 1.42 -1.42 -1.42; Ru 0.00 0.00 2.93; Ru -2.93 0.00 0.00; Ru 0.00 -2.93 0.00; Ru 0.00 2.93 0.00; Ru 0.00 0.00 -2.93; Ru 2.93 0.00 0.00"}}, "at the Si vacancy": {"lone vacancy's formation energy, eV": {"r²SCAN": 0.21, "r²SCAN+rVV10": 0.39, "PBEsol": 0.89, "RPBE": 0.44}, "solution energy, with the making of the vacancy, eV": {"from He gas": {"static": {"r²SCAN": 1.79, "r²SCAN+rVV10": 1.92, "PBEsol": 2.38, "RPBE": 2.14}, "with zero-point energies": {"r²SCAN": 1.89, "r²SCAN+rVV10": 2.02, "PBEsol": 2.48, "RPBE": 2.23}}}, "binding energy, eV": {"static": {"r²SCAN": 4.53, "r²SCAN+rVV10": 4.61, "PBEsol": 4.42, "RPBE": 4.36}, "with zero-point energies": {"r²SCAN": 4.56, "r²SCAN+rVV10": 4.64, "PBEsol": 4.45, "RPBE": 4.4}}, "agreement": "r²SCAN, r²SCAN+rVV10, PBEsol and RPBE put the static binding energy from 4.36 to 4.61 eV, a spread of 6% of r²SCAN's value.", "log₁₀ of the vacancies per host atom that would trap half of the guests": {"100 °C": {"r²SCAN": -61.1, "r²SCAN+rVV10": -62.1, "PBEsol": -59.6, "RPBE": -58.9}, "400 °C": {"r²SCAN": -33.7, "r²SCAN+rVV10": -34.3, "PBEsol": -32.9, "RPBE": -32.5}, "800 °C": {"r²SCAN": -21.0, "r²SCAN+rVV10": -21.4, "PBEsol": -20.5, "RPBE": -20.2}}, "in r²SCAN": {"form": "The guest is on a site of Si, 0.0 Å from its centre.", "guest's nearest atoms' distances, Å": {"Ru": [2.6, 2.6, 2.6, 2.6, 2.6, 2.6, 2.6, 2.6], "Si": [2.84, 2.84, 2.84, 2.84, 2.84, 2.84]}, "guest's Bader charge, e": -0.09, "guest's Bader volume, Å³": 4.8, "quanta of the guest's vibrations, meV": [64, 64, 64], "relaxation volume, Å³": -1.4, "strain energy of the fixed cell, eV": 0.0, "atoms around the guest (x y z from it, Å)": "Ru 1.50 1.50 -1.50; Ru 1.50 -1.50 -1.50; Ru -1.50 1.50 -1.50; Ru 1.50 1.50 1.50; Ru -1.50 -1.50 -1.50; Ru 1.50 -1.50 1.50; Ru -1.50 1.50 1.50; Ru -1.50 -1.50 1.50; Si 0.00 -2.84 0.00; Si 0.00 0.00 2.84; Si -2.84 0.00 0.00; Si 0.00 0.00 -2.84; Si 2.84 0.00 0.00; Si 0.00 2.84 0.00"}}}, "run_times": ["a perfect crystal, relaxed in r²SCAN in VASP, 4 runs (2 atoms): 43 to 171 s each on 32 vCPUs (AMD EPYC, Intel Xeon).", "a perfect crystal, relaxed in PBEsol in VASP, 3 runs (2 atoms): 35 to 61 s each on 32 vCPUs (AMD EPYC, Intel Xeon).", "a perfect crystal, relaxed in RPBE in VASP, 3 runs (2 atoms): 33 to 104 s each on 32 vCPUs (AMD EPYC, Intel Xeon).", "a perfect crystal, relaxed in r²SCAN+rVV10 in VASP, 3 runs (2 atoms): 77 to 169 s each on 32 vCPUs (AMD EPYC, Intel Xeon).", "a reference gas, relaxed in r²SCAN in VASP, with its vibrations (1 atoms): 48 s on 16 vCPUs (AMD EPYC).", "a reference gas, relaxed in PBEsol in VASP, with its vibrations (1 atoms): 33 s on 16 vCPUs (AMD EPYC).", "a reference gas, relaxed in RPBE in VASP, with its vibrations (1 atoms): 43 s on 16 vCPUs (AMD EPYC).", "a reference gas, relaxed in r²SCAN+rVV10 in VASP, with its vibrations (1 atoms): 65 s on 16 vCPUs (AMD EPYC).", "single points in r²SCAN and r²SCAN+rVV10 in VASP, with Bader charges by critic2, and r²SCAN's levels on the fine mesh, 7 runs (107 to 109 atoms): 1,180 to 3,813 s each on 32 vCPUs (AMD EPYC, Intel Xeon).", "a PBEsol single point in VASP, on the coarse mesh, 7 runs (107 to 109 atoms): 514 to 833 s each on 16 vCPUs (AMD EPYC, Intel Xeon).", "a RPBE single point in VASP, on the coarse mesh, 7 runs (107 to 109 atoms): 665 to 1,094 s each on 16 vCPUs (AMD EPYC, Intel Xeon).", "a search for forms and paths with the learned potential PET-MAD-S 1.6, which only proposes structures (109 atoms): 607 s on 8 vCPUs (AMD EPYC).", "a search for forms and paths with the learned potential PET-OMAD-S 1.0, which only proposes structures (109 atoms): 687 s on 8 vCPUs (AMD EPYC).", "the choice of the next runs, with any further paths from the learned potential PET-MAD-S 1.6, 7 runs: 2 to 73 s each on 4 vCPUs (AMD EPYC, Intel Xeon).", "a r²SCAN single point in VASP, to screen a proposed structure, 12 runs (107 to 109 atoms): 350 to 803 s each on 16 vCPUs (AMD EPYC, Intel Xeon).", "a r²SCAN relaxation in VASP, with the guest's force constants, 5 runs (108 to 109 atoms): 1,256 to 3,083 s each on 32 vCPUs (AMD EPYC, Intel Xeon).", "a r²SCAN search for a saddle in VASP, with the guest's force constants and a descent to its ends, 3 runs (109 atoms): 968 to 2,714 s each on 32 vCPUs (AMD EPYC, Intel Xeon).", "PBEsol single points in VASP, with and without spin, 4 runs (108 to 109 atoms): 1,081 to 1,562 s each on 16 vCPUs (AMD EPYC).", "a search for single sites' forms with the learned potential PET-MAD-S 1.6, which only proposes structures, 2 runs (107 atoms): 390 to 628 s each on 4 vCPUs (AMD EPYC).", "a search for single sites' forms with the learned potential PET-OMat-S 1.0, which only proposes structures, 2 runs (107 atoms): 212 to 390 s each on 4 vCPUs (AMD EPYC).", "a r²SCAN relaxation in VASP, 2 runs (107 atoms): 842 to 882 s each on 32 vCPUs (AMD EPYC).", "a search for the guest's forms at a vacancy with the learned potential PET-MAD-S 1.6, which only proposes structures, 4 runs (108 atoms): 143 to 201 s each on 8 vCPUs (AMD EPYC).", "a search for the guest's forms at a vacancy with the learned potential PET-OMAD-S 1.0, which only proposes structures, 2 runs (108 atoms): 58 to 94 s each on 8 vCPUs (AMD EPYC, Intel Xeon)."]}